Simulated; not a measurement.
{"property": "nucleation of a metal on a surface: a small cluster, flat against heaped", "metal": "Mo", "atoms": 4, "substrate": "bare Si₀.₅Ge₀.₅(100), with buckled dimers (p(2×2))", "series": ["Mo clusters on bare Si₀.₅Ge₀.₅(100), with buckled dimers (p(2×2)), by the number of atoms", "Clusters of 4 atoms on bare Si₀.₅Ge₀.₅(100), with buckled dimers (p(2×2)), by the metal", "Clusters of 4 Mo atoms, by the substrate"], "slab": "The slab was cut from the bulk crystal, with 7 atomic layers and an H-capped back. The lowest 2 layers and their H are held. Its cell has 72 atoms. The alloy is one random arrangement, with each layer half Ge and every dimer Si–Ge, whereas Ge gathers at a real face.", "method": "Plane-wave PAW DFT, with a dipole correction, a 2×2 k-mesh shifted off Γ and 0.03 eV of Gaussian smearing, from which the energies are extrapolated to none. r²SCAN+rVV10 (cutoff 510 eV) chose the structures. PBEsol (510 eV) and rev-vdW-DF2 (510 eV) relaxed those again wherever they give a value, with no wider search. All are on r²SCAN+rVV10's lattice. HSE06+D3(BJ) (510 eV) gives single points on r²SCAN+rVV10's structures. In the DFT code each final energy had a search for lower electronic states with collinear spins, which doesn't try every magnetic order. There is no spin–orbit, zero-point or thermal term, and no vibrations were calculated. The free atom is in each method's lowest state, which needn't be the real atom's.", "search": "The learned potentials PET-MAD-S v1.6.0 and PET-OMat-S v1.0.0 (with D3) and a third one relaxed 562 random, grown and altered starts, some of them as deep as the lone adatom, and any that split or came within 4.3 Å of its periodic image was dropped. r²SCAN+rVV10 at 450 eV on a 1×1 k-mesh shifted off Γ began to relax 29 of their low structures, and went on with 9, of which 3 had the full settings. A potential also chose some of the relaxations' steps, but every structure here ends on DFT's own forces (at most 0.06 eV/Å, or 0.08 in the other relaxed methods).", "definitions": "A cluster is heaped if an atom sits on top of others, or stands over 1.2 Å above one and clearly further from the slab, so an upright one counts. Any other is called flat, and can be tilted, puckered or even three-dimensional. Either may be a saddle. One under which a bond of the slab has parted counts apart, as reacted. Reactions, alloying and defects weren't searched for. But for their difference, the energies are of the lower of flat and heaped, and a positive binding is a gain.", "known_errors": "This method missed our own marks against measurements. In r²SCAN+rVV10, dimers' binding on metals had a median error of 47% (0.09 eV; always guessing the measured median gives 34%), too strong in 6 of 14, with the right sign in 10 of 11 changes over 0.1 eV. Lone atoms' binding, nearly all on metals, had a median error of 26% (0.53 eV; always guessing the measured median gives 15%), too strong in 21 of 26, with the right sign in 48 of 62 changes over 0.1 eV. Whether the flat cluster of six is the lower gave the observed wetting in 50 of 59 pairs, and wrongly said 'wets' in 9 and 'does not wet' in 0, while guessing that metals alone are wetted gets 50. No nitride, silica or passivated face was among these. A search of twice the effort from another seed, on 25 random pairs of this sort, ended over 0.1 eV lower for 8 of 129 structures and as much higher for 1 (by at most 1.2 eV, or 11% of that one's binding against free atoms). It found 6 forms that the first hadn't, and missed 3. With a denser mesh (and a metal one layer thicker) or a wider sheet, the binding per atom of 12 clusters of four against free atoms moved by at most 0.09 eV (2%). Heaped less flat moved by at most 0.11 eV (10% of its mean size), but for one case whose new search missed the lowest heap, by 2.0 eV.", "doubts": ["Some of these results are doubtful; see the notes after them."], "note": "Its flat form's atoms differ in height by 1.8 Å, so that form isn't a level layer.", "changes_of_form": ["Of the heaped structures that r²SCAN+rVV10 followed, 6 reacted with the surface. So the one that is given may be barely stable, or a saddle."], "structures_in_r²SCAN+rVV10": {"surface_cell_ang": [[11.07, 0.0], [0.0, 11.07]], "flat": {"shape": "three-dimensional", "raised_atoms": 0, "distances_between_neighbours_ang": [2.32, 2.54, 2.56, 2.56, 2.57, 2.86], "each_atom's_nearest_in_the_slab_ang": ["Si 2.58, Ge 2.65, Si 2.66, Ge 2.67, Ge 2.82", "Si 2.58, Ge 2.63, Ge 2.66, Si 2.67, Ge 2.76", "Si 2.56, Si 2.59, Ge 2.64", "Si 2.59, Ge 2.63, Ge 2.71"], "heights_over_the_clean_slab's_highest_atom_but_H_ang": [-1.17, -1.13, 0.63, 0.62], "largest_move_of_a_slab_atom_but_H_ang": 0.95, "bader_charge_e": 1.54, "atoms'_Hirshfeld_moments_muB": [0.0, 0.0, 0.0, 0.0], "moment_of_the_cell_muB": 0.0, "highest_filled_and_lowest_empty_level_on_the_mesh_from_the_vacuum_eV": [-4.83, -4.5], "binding_within_the_cluster_lifted_off_and_frozen_eV": 6.07, "binding_of_that_frozen_cluster_to_the_slab_eV": 11.85, "distance_to_its_periodic_image_ang": 9.3, "atoms_from_its_middle_ang": ["Mo 1.00 1.01 -0.91", "Mo -1.01 -1.02 -0.87", "Mo 0.84 -0.81 0.89", "Mo -0.82 0.82 0.88"], "nearest_slab_atoms_ang": ["Si 3.14 -0.36 -0.13", "Si 1.44 -1.45 -1.54", "Si -3.17 0.36 -0.10", "Ge -0.47 3.25 -0.04", "Ge -0.01 -0.07 -3.11", "Ge 0.40 -3.24 -0.03", "Ge -1.52 1.48 -1.65", "Si -2.84 -2.81 -2.55", "Si 2.83 2.80 -2.63", "Si 1.48 1.50 -4.12", "Si 4.28 1.35 -1.35", "Si -4.30 -1.34 -1.33", "Si -1.38 -4.31 -1.35", "Ge 1.38 4.33 -1.35"]}, "heaped": {"shape": "three-dimensional", "raised_atoms": 1, "distances_between_neighbours_ang": [2.32, 2.38, 2.4, 2.56, 2.78, 2.79], "each_atom's_nearest_in_the_slab_ang": ["Si 2.49, Si 2.53, Si 2.62, Ge 2.82, Si 2.86", "Si 2.46, Si 2.49, Ge 2.49", "Si 2.53, Si 2.62, Ge 2.64", "Si 2.58"], "heights_over_the_clean_slab's_highest_atom_but_H_ang": [-1.45, 0.54, 0.55, 0.87], "largest_move_of_a_slab_atom_but_H_ang": 0.79, "bader_charge_e": 1.16, "atoms'_Hirshfeld_moments_muB": [0.4, -0.1, 0.2, -0.1], "moment_of_the_cell_muB": 0.0, "highest_filled_and_lowest_empty_level_on_the_mesh_from_the_vacuum_eV": [-4.47, -4.21], "binding_within_the_cluster_lifted_off_and_frozen_eV": 6.61, "binding_of_that_frozen_cluster_to_the_slab_eV": 10.61, "distance_to_its_periodic_image_ang": 8.5, "atoms_from_its_middle_ang": ["Mo -0.45 -0.44 -1.58", "Mo -0.38 1.50 0.41", "Mo 1.45 -0.03 0.42", "Mo -0.62 -1.03 0.74"], "nearest_slab_atoms_ang": ["Si 0.37 3.68 -0.46", "Si -0.74 2.04 -1.99", "Ge -2.75 1.09 -0.21", "Si 0.84 0.76 -3.33", "Si 2.13 -0.72 -1.92", "Si 1.16 -2.50 -0.42", "Ge 3.97 0.21 -0.32", "Ge -2.04 -2.25 -3.05", "Ge -0.63 -0.73 -4.53", "Ge -3.50 -0.68 -1.78", "Ge -0.65 -3.71 -1.57"]}, "reacted": {"shape": "three-dimensional", "distances_between_neighbours_ang": [2.31, 2.62, 2.63, 2.67, 2.68, 2.73], "each_atom's_nearest_in_the_slab_ang": ["Si 2.52, Ge 2.58, Si 2.61", "Si 2.47, Si 2.48, Si 2.68, Si 2.82, Ge 2.84", "Si 2.47, Si 2.49, Si 2.71, Si 2.72", "Si 2.45, Ge 2.55, Si 2.61"], "heights_over_the_clean_slab's_highest_atom_but_H_ang": [0.47, -1.41, -1.42, 0.61], "slab_bonds_parted": {"Si–Si": 1}, "largest_move_of_a_slab_atom_but_H_ang": 0.99, "atoms'_Hirshfeld_moments_muB": [0.4, -0.1, -0.3, 0.3], "moment_of_the_cell_muB": 0.0, "highest_filled_and_lowest_empty_level_on_the_mesh_from_the_vacuum_eV": [-4.73, -4.38], "distance_to_its_periodic_image_ang": 9.3, "atoms_from_its_middle_ang": ["Mo 0.85 -0.83 0.91", "Mo -0.97 -0.96 -0.98", "Mo 0.92 1.00 -0.98", "Mo -0.80 0.79 1.05"], "nearest_slab_atoms_ang": ["Si -0.43 3.05 0.19", "Si -1.48 1.42 -1.39", "Si 0.34 -0.35 -2.99", "Si 0.48 -3.16 0.03", "Ge -3.18 0.29 0.28", "Ge 3.30 -0.57 0.14", "Si 1.59 -1.58 -1.48", "Ge 2.90 2.74 -2.39", "Ge -2.80 -2.97 -2.38", "Ge -1.44 -1.57 -3.96", "Ge 1.53 1.40 -4.04", "Ge 1.38 4.18 -1.03", "Si 4.29 1.19 -1.18"]}}, "states_in_HSE06+D3(BJ)": {"flat": {"moment_of_the_cell_muB": 0.0, "highest_filled_and_lowest_empty_level_on_the_mesh_from_the_vacuum_eV": [-4.97, -4.33]}, "heaped": {"moment_of_the_cell_muB": 2.0, "highest_filled_and_lowest_empty_level_on_the_mesh_from_the_vacuum_eV": [-4.55, -4.0]}, "clean slab": {"band_edges_from_the_vacuum_on_a_2x2_mesh_through_Gamma_eV": [-5.41, -4.6]}}, "lone_adatom": {"binding_against_the_free_atom_eV": {"r²SCAN+rVV10": 3.85, "rev-vdW-DF2": 4.48, "HSE06+D3(BJ)": 3.58}, "in_r²SCAN+rVV10": {"each_atom's_nearest_in_the_slab_ang": ["Si 2.41, Si 2.41, Ge 2.42, Ge 2.46, Si 2.51, Ge 2.60"], "heights_over_the_clean_slab's_highest_atom_but_H_ang": [-0.15], "largest_move_of_a_slab_atom_but_H_ang": 0.59, "bader_charge_e": 0.41, "atoms'_Hirshfeld_moments_muB": [1.0], "moment_of_the_cell_muB": 2.0, "highest_filled_and_lowest_empty_level_on_the_mesh_from_the_vacuum_eV": [-5.01, -4.46]}}, "free_atom's_unpaired_electrons": {"r²SCAN+rVV10": 6.0, "PBEsol": 6.0, "rev-vdW-DF2": 6.0, "HSE06+D3(BJ)": 6.0}, "bulk_metal_cohesive_energy_eV": {"r²SCAN+rVV10": 5.99, "PBEsol": 7.12, "rev-vdW-DF2": 6.76}, "clean_slab_in_r²SCAN+rVV10": {"band_edges_from_the_vacuum_on_a_2x2_mesh_through_Gamma_eV": [-5.27, -4.82]}, "other_runs": "Those of the lone adatom, the clean slab and the other references are in this pair's record of two atoms, and each smaller cluster's in its own.", "notes_on_the_results": {"doubts": ["Under the lone adatom, a slab atom over 4.5 Å away moved by 0.5 Å, so its energy may include a change of the surface itself.", "An atom of the flat cluster of 3 lies 0.8 Å below the slab's highest atom but H, and so in the surface or a hollow of it.", "Under the heaped cluster of 3, a slab atom over 4.5 Å away moved by 1.0 Å, so its energy may include a change of the surface itself.", "An atom of the heaped cluster of 3 lies 1.5 Å below the slab's highest atom but H, and so in the surface or a hollow of it.", "Under the flat cluster, a slab atom over 4.5 Å away moved by 0.9 Å, so its energy may include a change of the surface itself.", "An atom of the flat cluster lies 1.2 Å below the slab's highest atom but H, and so in the surface or a hollow of it.", "An atom of the heaped cluster lies 1.4 Å below the slab's highest atom but H, and so in the surface or a hollow of it.", "With 4 Mo, a heaped structure that was about 0.8 eV lower on the rough settings didn't keep that form as it was relaxed further. So the heaped one that is left lies high, and the energies that would rest on it are left out.", "With 1, 2, 3 and 4 Mo a reacted structure lies lower in r²SCAN+rVV10, so the intact ones that the energies use are only metastable.", "The program questioned the state or energy of the lone adatom in HSE06+D3(BJ) (dispersion_reference_change), the heaped cluster in HSE06+D3(BJ) (dispersion_reference_change) and the clean slab in HSE06+D3(BJ) (dispersion_reference_change)."]}, "run_times": ["relaxations with a learned potential, and not DFT, 5 runs (76 atoms): 1 to 20 s each on one shared H100.", "search for a cluster's structures on the learned potential PET-MAD-S v1.6.0 (76 atoms): 663 s on 8 vCPUs (AMD EPYC).", "search for a cluster's structures on the learned potential PET-OMat-S v1.0.0 (76 atoms): 661 s on 8 vCPUs (AMD EPYC).", "r²SCAN+rVV10 points of a first look at a cluster, in the DFT code, 12 runs (76 atoms): 180 to 1,172 s each on 8 vCPUs (AMD EPYC, AMD EPYC 9755, Intel Xeon).", "r²SCAN+rVV10 points of a first look at a cluster (first steps chosen on PET-MAD-S v1.6.0, corrected to them), in the DFT code, 8 runs (76 atoms): 205 to 1,602 s each on 8 vCPUs (AMD EPYC, AMD EPYC 9755, Intel Xeon).", "r²SCAN+rVV10 points of a first look at a cluster (first steps chosen on PET-OMat-S v1.0.0, corrected to them), in the DFT code, 5 runs (76 atoms): 334 to 888 s each on 8 vCPUs (AMD EPYC, Intel Xeon).", "r²SCAN+rVV10 points that relax a cluster, in the DFT code, 6 runs (76 atoms): 164 to 923 s each on 8 vCPUs (AMD EPYC, Intel Xeon).", "r²SCAN+rVV10 points that relax a cluster (first steps chosen on PET-OMat-S v1.0.0, corrected to them), in the DFT code (76 atoms): 343 s on 8 vCPUs (AMD EPYC).", "r²SCAN+rVV10 points that relax a cluster (first steps chosen on PET-MAD-S v1.6.0, corrected to them), in the DFT code (76 atoms): 208 s on 8 vCPUs (AMD EPYC 9755).", "r²SCAN+rVV10 points that relax a cluster, with the search for lower states, in the DFT code, 2 runs (76 atoms): 718 to 1,820 s each on 16 vCPUs (AMD EPYC, Intel Xeon).", "r²SCAN+rVV10 points that relax a cluster, with the search for lower states (first steps chosen on PET-MAD-S v1.6.0, corrected to them), in the DFT code (76 atoms): 3,129 s on 16 vCPUs (Intel Xeon).", "search for a cluster's structures at the lone adatom's depth, on the learned potential PET-MAD-S v1.6.0, 2 runs (76 atoms): 133 to 156 s each on 16 vCPUs (AMD EPYC).", "search for a cluster's structures at the lone adatom's depth, on the learned potential PET-OMat-S v1.0.0, 2 runs (76 atoms): 74 to 105 s each on 16 vCPUs (Intel Xeon).", "r²SCAN+rVV10 points of a first look at a cluster (first steps chosen on PET-MAD-S v1.6.0, corrected to them), in the DFT code, 3 runs (76 atoms): 27 to 48 s each on one H100.", "r²SCAN+rVV10 points of a first look at a cluster (first steps chosen on PET-OMat-S v1.0.0, corrected to them), in the DFT code (76 atoms): 30 s on one H100.", "r²SCAN+rVV10 points that relax a cluster (first steps chosen on PET-MAD-S v1.6.0, corrected to them), in the DFT code (76 atoms): 37 s on one H100.", "PBEsol points that relax a cluster, with the search for lower states, in the DFT code, 2 runs (76 atoms): 363 to 381 s each on 16 vCPUs (AMD EPYC, Intel Xeon).", "rev-vdW-DF2 points that relax a cluster, with the search for lower states, in the DFT code, 2 runs (76 atoms): 368 to 655 s each on 16 vCPUs (AMD EPYC, Intel Xeon).", "HSE06+D3(BJ) single point of a cluster on its slab, with the search for lower states, in the DFT code, 2 runs (76 atoms): 104 to 185 s each on one H100.", "r²SCAN+rVV10 single points of a cluster lifted off its slab, with the search for lower states, in the DFT code, 2 runs (4 atoms): 255 to 419 s each on 8 vCPUs (AMD EPYC)."]}